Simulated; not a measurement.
{"formula": "LuRu3O9", "space_group": "P2_1/m", "property": "Bader charges", "method": {"name": "r²SCAN, with Bader's analysis of the density", "program": "our DFT code", "known_error": "In our tests on over 100 crystals, our DFT code's and VASP's mean charges of an element differed by 0.01 e in the median, and by about 0.3 e at most, in perchlorates, where our DFT code's match a calculation with all the electrons."}, "notes": ["Sites are numbered by element in the order of the structure's list, and are given only where an element's atoms differ by 0.05 e or more.", "A Bader charge is not an oxidation state: in a salt it's usually smaller, and in an alloy it also counts how the atoms share the space.", "Our own script averages the atoms' charges, and gives any maximum of the density on a bond between two like atoms of a non-metal or metalloid to those atoms.", "The remaining notes are on the crystal's structure and ground state.", "r²SCAN can choose the wrong magnetic order, or give one to a crystal that really has none."], "caution": "The crystal's structure or ground state is in some doubt; see the notes after the results.", "values": {"mean_charges_e": {"Lu": 2.26, "Ru": 2.14, "O": -0.96}, "charges_of_unlike_sites_e": {"Ru1": 2.18, "Ru2": 2.12, "O1": -0.83, "O2": -1.0, "O3": -1.05, "O4": -0.97, "O5": -1.13, "O6": -0.79}, "mean_basin_volumes_Å3": {"Lu": 11.3, "Ru": 9.9, "O": 11.7}}, "structure": {"cell": {"a": 5.101, "b": 7.23, "c": 7.981, "beta": 94.18}, "sites": [["Lu", "2e", 0.0343, 0.25, 0.4319], ["Ru", "2a", 0, 0, 0], ["Ru", "4f", 0.4633, 0.0045, 0.6939], ["O", "2e", 0.11, 0.25, 0.9848], ["O", "2e", 0.3237, 0.25, 0.6601], ["O", "2e", 0.4065, 0.25, 0.305], ["O", "4f", 0.1467, 0.5676, 0.7864], ["O", "4f", 0.2552, 0.5437, 0.4694], ["O", "4f", 0.3222, 0.5603, 0.1203]], "relaxed_in": "r²SCAN", "starting_structure": "a guess, made by putting other elements into another crystal's structure, and relaxing or resizing it with learned potentials"}, "ground_state": {"method": "r²SCAN", "program": "our DFT code", "energy_above_hull_meV_per_atom": 0, "magnetic_order": "antiferromagnetic"}, "notes_on_the_results": {"notes": ["The remaining notes are on the crystal's structure and ground state.", "Without a U, the gap in r²SCAN of a compound with moments on an open d shell can be several times too narrow.", "The ground state leaves out spin–orbit coupling, which is strong on Ru, and can change or remove the moments, and with them the order and any gap."]}, "run_times": {"this_property": ["Our DFT code, r²SCAN single point with Bader charges (52 atoms, 72 k-points, spin-polarised): 92 s on 16 vCPUs (AMD EPYC)."]}}